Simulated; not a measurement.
{"formula": "NaTm(SeO4)2", "space_group": "P-1", "property": "refractive index and optical absorption", "method": {"name": "r²SCAN by independent particles, moved to HSE06's gap, without excitons, local fields, phonons or spin–orbit coupling", "program": "our DFT code", "known_error": "We have no test with 4f electrons held in the core, and in our tests on 54 other crystals with direct gaps over 1.2 eV, it missed the refractive index measured below the gap by 3% on average."}, "notes": ["The 4f electrons of Tm are held in the core, so every transition from or to them is missing, and the real crystal can absorb light below these onsets.", "The remaining notes are on the crystal's structure and ground state.", "Tm is calculated as trivalent, with its 4f electrons held in the core, so their moment and levels are left out. Its PAW file is pslibrary's, regenerated with an added f projector that was set by agreement with VASP.", "The gap in r²SCAN is usually too narrow, but the 4f levels that are left out, above all Pr's and Tb's, can really lie inside a wide gap, and make the real one narrower still."], "values": {"refractive_index_at_long_wavelengths": 1.74, "electronic_permittivity": 3.03, "refractive_index_at_589_nm": 1.76, "refractive_index_at_589_nm_by_polarisation": {"at 14° from b": 1.73, "at 42° from c": 1.75, "at 28° from a": 1.79}, "birefringence_at_long_wavelengths": 0.057, "birefringence_at_589_nm": 0.059, "abbe_number": 54, "onset_of_direct_absorption_at_1_per_μm_eV": 6.22, "onset_above_band_gap_eV": 0.59, "onset_of_direct_absorption_at_10_per_μm_eV": 6.81, "direct_absorption_at_589_nm_per_μm": 0, "efficiency_of_an_ideal_solar_cell_0.5_μm_thick_by_direct_absorption_percent": 0.0}, "structure": {"cell": {"a": 6.629, "b": 6.846, "c": 7.03, "alpha": 79.61, "beta": 83.41, "gamma": 89.61}, "sites": [["Na", "2i", 0.0716, 0.1846, 0.2591], ["Tm", "2i", 0.3356, 0.6831, 0.3259], ["Se", "2i", 0.1248, 0.3062, 0.7265], ["Se", "2i", 0.4395, 0.7846, 0.7953], ["O", "2i", 0.0094, 0.8501, 0.3652], ["O", "2i", 0.0413, 0.5128, 0.2789], ["O", "2i", 0.2, 0.2162, 0.9334], ["O", "2i", 0.2824, 0.7791, 0.631], ["O", "2i", 0.3047, 0.785, 0.0053], ["O", "2i", 0.3359, 0.3827, 0.5767], ["O", "2i", 0.4154, 0.0156, 0.2713], ["O", "2i", 0.4145, 0.4096, 0.1918]], "relaxed_in": "r²SCAN", "starting_structure": "a guess, made by putting other elements into another crystal's structure, and relaxing or resizing it with learned potentials"}, "ground_state": {"method": "r²SCAN", "program": "our DFT code", "energy_above_hull_meV_per_atom": 0, "magnetic_order_without_4f_moments": "none"}, "notes_on_the_results": {"notes": ["Every transition is moved up by 1.33 eV, which makes the least direct gap 5.63 eV, as in HSE06. That is also its band gap.", "The transition across r²SCAN's least direct gap, at Γ, is forbidden or nearly so: its Kane energy 2|p|²/m is under 0.01 eV. The first transition at that point whose mean Kane energy is 1 eV or more lies 0.82 eV higher.", "Direct absorption that is under 1 per μm, but can still matter in a thick piece, begins at the least direct gap of 5.63 eV.", "Some polarisation reaches 1 per μm at 6.06 eV, and at 6.38 eV all of them do, a spread of 0.32 eV.", "Up to 13 eV, the mean ε₂, smoothed, has a peak of 4.2 at 12.1 eV.", "The onsets share the error of HSE06's gap. In our tests on crystals other than halides to which it gave 4 to 6 eV, HSE06 missed 14 measured band gaps by 0.4 eV on average, nearly always too narrow, and 28 edges of absorption by as much, either way."]}, "run_times": {"this_property": ["Our DFT code, HSE06 single point with band energies (24 atoms, 3×3×3 k-mesh, bands at 1 k-point): 75 s on 16 vCPUs (AMD EPYC).", "Our DFT code, r²SCAN single point with independent-particle optics, 2 runs (24 atoms, 60 k-points): 10 s (1 k-point for the optics, 51 empty bands) and 2.5 min (79 empty bands) on 16 vCPUs (AMD EPYC).", "Together these used 63 vCPU-minutes."]}}